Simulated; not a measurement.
{"formula": "Cs2AtBr7", "space_group": "I4/mmm", "property": "Bader charges", "method": {"name": "r²SCAN+rVV10, with Bader's analysis of the density", "program": "our DFT code", "known_error": "In our tests on over 100 crystals, our DFT code's and VASP's mean charges of an element differed by 0.01 e in the median, and by about 0.3 e at most, in perchlorates, where our DFT code's match a calculation with all the electrons."}, "notes": ["Sites are numbered by element in the order of the structure's list, and are given only where an element's atoms differ by 0.05 e or more.", "A Bader charge is not an oxidation state: in a salt it's usually smaller, and in an alloy it also counts how the atoms share the space.", "Our own script averages the atoms' charges, and gives any maximum of the density on a bond between two like atoms of a non-metal or metalloid to those atoms.", "The values leave out spin–orbit coupling.", "The remaining notes are on the crystal's structure and ground state.", "Nearly all the compounds of At from which the hull is built are copies of like elements' compounds, so a missing competing phase is likelier than usual.", "Spin–orbit coupling, left out unless a result names it, is strong in At. In our r²SCAN tests it raised four astatides' formation energies by 0.2 eV per At atom, lowered KAtF₄'s by as much, and narrowed the astatides' gaps by up to 0.9 eV.", "The gap of a halide in r²SCAN+rVV10 is typically 25 to 35% too narrow, by our tests.", "With spin–orbit coupling a gap in r²SCAN+rVV10 is usually too narrow, so it needn't be nearer the real one than the gap without."], "structure": {"cell": {"a": 8.404, "c": 11.776}, "sites": [["Cs", "4d", 0, 0.5, 0.25], ["At", "2a", 0, 0, 0], ["Br", "2b", 0, 0, 0.5], ["Br", "4e", 0, 0, 0.2823], ["Br", "8h", 0.2311, 0.2311, 0]], "relaxed_in": "r²SCAN+rVV10", "starting_structure": "a guess, made by putting other elements into another crystal's structure, with its cell estimated from like compounds, by learned potentials and a fit to DFT's volumes"}, "values": {"mean_charges_e": {"Cs": 0.9, "At": 1.02, "Br": -0.4}, "charges_of_unlike_sites_e": {"Br1": 0.01, "Br2": -0.44, "Br3": -0.49}, "mean_basin_volumes_Å3": {"Cs": 46.5, "At": 28.2, "Br": 40.8}}, "ground_state": {"method": "r²SCAN+rVV10", "program": "our DFT code", "energy_above_hull_meV_per_atom": 63, "magnetic_order": "none"}, "notes_on_the_results": {"notes": ["The basins leave out 2% of the cell, where the density is under 0.001 electrons per bohr³."]}, "run_times": {"this_property": ["Our DFT code, r²SCAN+rVV10 single point with Bader charges (10 atoms, 5×5×5 k-mesh): 52 s on 4 vCPUs (Intel Xeon)."]}}